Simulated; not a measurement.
{"film": "amorphous In₂O₃", "defect": "one added O", "series": "Added O atoms in amorphous In₂O₃, from site to site", "method": "Plane-wave PAW DFT in our DFT code, at the one k-point (¼, ¼, ¼) and at the film's own fixed lattice. r²SCAN found the structures, with the middle of a smooth cutoff at 330 eV in the searches and then at 540 eV. HSE06, DD-PBE0 and HISS are single points at those structures, at 510 eV. DD-PBE0 has 1/ε∞ = 0.243 of exact exchange, by the film's calculated ε∞, and HISS is a double range-separated hybrid. An even number of electrons was relaxed without spin, and then tested for a lower magnetic state in r²SCAN, but in the hybrids only at a peroxide's saddles with a narrow gap. \"HSE06, relaxed\" is no single point, but has each structure converged again in HSE06. At each charge DFT relaxed starting structures about the site. Where a first round of those gave a form of the wanted sort, with an even number of electrons, a learned potential proposed more. The lowest form of that sort was taken, which needn't be the lowest in the cell. Where hops were searched, it then settled, step by step, into any lower minimum that it reaches with its charge kept, either over less than 0.2 eV or, if that minimum is no hop away, by a way no higher than its lowest hop. The film wasn't annealed about it. At −2 the added O is an oxide ion like the rest, and is taken to be the one that is left over when all O are matched to the perfect film's sites by the least movement. At 0 two O are bonded, as a peroxide. The first starts lay within about 3.5 Å of the chosen O, and were followed wherever they relaxed to. The charge −1, which has one hole within 4.2 Å of the added O, was searched from their forms. A single hole counts as trapped if two atoms have at least 0.45 of its spin in r²SCAN, by Hirshfeld's moments. r²SCAN tends to spread a hole, and to distort the film too little about it. It may find none where a hybrid would, and the hybrids' single points may bind one too weakly. That, or a missed form, would make the correlation energy U too low. So a hole was also relaxed in HSE06 directly, with the metals pushed back from one O near the defect, and the spin set there. It began from r²SCAN's lowest minimum, or from the form with no hole, and r²SCAN's starts may include its result. In \"HSE06, relaxed\", levels and comparisons between sites take the lower of the two forms, unless that hole went over 4.2 Å away. Where it's over 0.1 eV the lower, those comparisons leave out the other methods' values that involve this charge, as a film's means always do. They leave out those values in every method where HSE06's hole didn't stay at the defect, and r²SCAN's lies over 0.2 eV above one that spread or went elsewhere. A hop moves the defect by over 1.5 Å, or changes which anions are bonded to each other. It keeps its charge all the way, and in r²SCAN has a barrier back of at least 0.15 eV. Ways on which the charge leaves for a band weren't aimed at, and don't count. An oxide ion often moves by pushing on the next, so any O within 3 Å of it may make that move. But where the spare's own place moves no more than 1.5 Å, it's called a rearrangement, and isn't ranked among the ion's hops. A peroxide's paths were searched without spin, so a lower one on which its two holes part would be missed. A hop's barrier is r²SCAN's highest saddle over the start, with no zero-point energy or correction for images. Where it has several, those within 0.1 eV of that one were tested too, and some lower ones, as where its prefactor is large. So was every saddle at which a peroxide's bond is over 1.6 Å long, or shared with a third O, as the hybrids raise those. Its rate adds the waiting time over any of them that lengthens the wait by a quarter or more in some method. An untested one may still be the slowest. A rate is along that one way, and counts no time in any minimum but the start. A hop's end may fall further. A single hop may be undone, so these aren't the activation energies of diffusion. Climbing-image nudged elastic bands (NEBs) ran towards the likeliest neighbouring minima. A saddle was sought at each hump, and any that converged was relaxed down both sides, until saddles, or NEBs with no hump, joined the two ends, or a few rounds had run. The lowest hops found are given, with each sort of end in turn. Rates are from harmonic transition-state theory with quantum modes and no thermal expansion, times Skodje and Truhlar's tunnelling factor for a parabolic barrier. A prefactor is one saddle's rate divided by exp(−barrier/kT), so it includes the zero-point energy, which the barrier leaves out. Every method's rate has r²SCAN's prefactor, in which any other mode within 15 cm⁻¹ of zero counts as 15. The modes are the whole cell's, at the lower cutoff. Structures and charges are r²SCAN's. A way that was still unjoined after a few rounds of NEBs was dropped, unless those put it under every joined hop, in which case more were run. In, Ga and Zn count as bonded to O, F or N within 2.65, 2.35 and 2.5 Å, and to Cl within 0.35 more. Two anions are bonded within 2.1 Å, or 2.3 with Cl. A metal's count of O leaves out an added O₂. Its bond to O is broken or made if it passes that length by 0.15 Å on both sides.", "film's_making": "The film is modelled by 7 cubic, periodic and stoichiometric cells of 180 atoms, with no surface and no hydrogen of their own. A learned potential cooled each from a melt, at 30 K/ps from 1,900 to 700 K, at no pressure. Most compositions were cooled more slowly, but those like this one then tend to crystallise. 5 more of this film's cells were dropped for beginning to crystallise. r²SCAN relaxed the cells to zero pressure, though a cube keeps a shear stress of about 1 GPa, and aged them: it put a vacancy (neutral, and +2) or a proton at each O, or a hydride beside each metal atom, relaxed, undid that and relaxed again, and kept any form that was over 0.04 eV lower with no O–O or metal–metal bond. A wider search can still find lower ones. A sputtered or ALD film isn't made so, and its structure may differ.", "known_errors": "At 14 sites of seven such defects in two compositions, r²SCAN's search was repeated with about twice the starts and paths. Two, of F and Cl in an O's place, found lower starts and hadn't ended. Of the others' 14 lowest barriers, eight stayed within 0.05 eV, and six fell, by 3 to 23%, so a lower hop is often missed. Converged again in cells four times as large, in r²SCAN at the lower cutoff, 13 barriers moved by 0.06 eV (root mean square; 4% of their mean), and one of them by about 20%. Another, which moves 26 atoms, didn't converge there. At the same structures, 94 r²SCAN barriers, none of them O₂'s, differed in VASP by 0.05 eV (root mean square; 4% of their mean), and the oxide ion's by 9%. Against the RPA at the same structures, 131 barriers of F, Cl, N₂ and the oxide ion differed by 8% in r²SCAN, 4% in HSE06, 5% in DD-PBE0 and 14% in HISS (root mean squares, over their mean of 1.3 eV). But 31 of a peroxide were on average 5% under the RPA's in r²SCAN, and 28% over it in HSE06, 33% in DD-PBE0 and 55% in HISS. These defects' prefactors weren't tested, and nor was the harmonic approximation.", "lab_check": "We know of no measured barrier or rate that is surely this defect's, so these values are unchecked.", "cell": {"atoms": "In72 O108", "side_Å": 13.59, "film's_density_g/cm³": 6.77}, "site": "cell 7, site 129, an O that was chosen at random, apart from its cell's others", "charges": [{"charge": "−2", "start": {"it_is": "an oxide ion", "its_anions": [{"atom": "O", "its_metals_(and_how_many_O_each_has)": "In at 2.06 Å (5 O), In at 2.14 Å (6 O), In at 2.37 Å (6 O)", "Bader_charge_e": -1.28}]}, "other_charges'_lowest_forms,_with_electrons_at_the_conduction_edge": {"0": {"away_Å": 5.4, "over_this_start,_with_that_move_but_no_barrier_eV": {"r²SCAN": 1.53, "HSE06": 1.33, "DD-PBE0": 1.92, "HISS": 1.82, "HSE06, relaxed": 1.42}}, "−1": {"away_Å": 0.5, "over_this_start,_with_that_move_but_no_barrier_eV": {"r²SCAN": 0.77, "HSE06": 1.07, "DD-PBE0": 1.35, "HISS": 1.51, "HSE06, relaxed": 1.09}}}, "search": "64 relaxations at neighbouring places, 34 NEBs and 38 saddles, some of which may be the same", "hops": [{"hop": "the spare oxide ion moves on", "the_spare's_place_moves,_whichever_O_takes_it,_by_Å": 1.91, "saddles_on_the_way": 1, "film's_change": {"furthest_move": "O by 1.91 Å", "move_over_0.5_Å": "13 O and 10 In", "bonds_broken": "16 In–O", "bonds_made": "13 In–O"}, "saddle": {"its_unstable_mode_moves_most": "O", "moving_O's_metals": "In at 1.99 Å (4 O), In at 2.03 Å (4 O)", "atoms_within_3.5_Å_of_the_moving_O_xyz": "O 0.00 0.00 0.00; In -0.49 -1.02 1.63; In -1.11 1.64 -0.45; O 0.78 0.76 -2.35; In -0.57 -0.80 -2.63; O -0.15 -2.46 -1.40; In 2.45 -0.24 -1.42; O -1.98 0.99 -2.23; O -0.30 3.05 0.77; O 3.11 -0.47 0.55; O -0.62 -3.04 1.43; O 0.87 -0.79 3.23; O -2.33 -0.64 2.48", "imaginary_wavenumber_cm⁻¹": 54}, "end": {"it_is": "an oxide ion", "its_anions": [{"atom": "O", "its_metals_(and_how_many_O_each_has)": "In at 2.12 Å (6 O), In at 2.16 Å (6 O), In at 2.20 Å (6 O), In at 2.63 Å (6 O)", "Bader_charge_e": -1.3}]}, "end_over_the_start_eV": {"r²SCAN": 0.25, "HSE06": 0.31, "DD-PBE0": 0.3, "HISS": 0.42}, "barrier_eV": {"r²SCAN": 0.78, "HSE06": 0.81, "DD-PBE0": 0.8, "HISS": 0.89}, "barrier's_range_across_methods": {"eV": 0.11, "percent_of_their_mean": 13}, "zero-point_change_eV": -0.04, "rates": {"100 °C": {"prefactor_THz": 160.0, "log10_of_the_rate_per_second": {"r²SCAN": 3.6, "HSE06": 3.3, "DD-PBE0": 3.4, "HISS": 2.2}, "range_in_decades": 1.4}, "250 °C": {"prefactor_THz": 160.0, "log10_of_the_rate_per_second": {"r²SCAN": 6.7, "HSE06": 6.4, "DD-PBE0": 6.5, "HISS": 5.6}, "range_in_decades": 1.0}, "400 °C": {"prefactor_THz": 160.0, "log10_of_the_rate_per_second": {"r²SCAN": 8.3, "HSE06": 8.1, "DD-PBE0": 8.2, "HISS": 7.5}, "range_in_decades": 0.8}}, "notes": ["At the saddle, a run in relaxed HSE06 failed.", "At the end, relaxing in HSE06 led to another structure, with a move of 0.5 Å, so that has no value.", "Much of the cell rearranges on the way, so its barrier and prefactor may depend strongly on the cell's size."]}, {"hop": "the spare oxide ion moves on", "the_spare's_place_moves,_whichever_O_takes_it,_by_Å": 1.98, "saddles_on_the_way": 1, "film's_change": {"furthest_move": "O by 1.98 Å", "move_over_0.5_Å": "6 O and 3 In", "bonds_broken": "6 In–O", "bonds_made": "5 In–O"}, "saddle": {"its_unstable_mode_moves_most": "O", "moving_O's_metals": "In at 2.05 Å (5 O), In at 2.26 Å (6 O), In at 2.27 Å (5 O)", "atoms_within_3.5_Å_of_the_moving_O_xyz": "O 0.00 0.00 0.00; In -0.68 -1.87 -0.47; In 0.20 2.20 0.44; In 2.23 -0.37 -0.13; O 1.73 0.92 1.48; In 0.16 0.07 2.66; O 1.49 -2.33 -0.41; O -1.11 1.70 2.08; O -0.43 -1.74 -2.55; O 2.60 0.40 -2.04; O -2.07 -2.53 0.84; O -3.38 0.03 0.00; O -1.57 3.08 -0.34; O 1.22 3.02 -1.24", "imaginary_wavenumber_cm⁻¹": 101}, "end": {"it_is": "an oxide ion", "its_anions": [{"atom": "O", "its_metals_(and_how_many_O_each_has)": "In at 2.01 Å (5 O), In at 2.08 Å (5 O), In at 2.18 Å (5 O)", "Bader_charge_e": -1.28}]}, "end_over_the_start_eV": {"r²SCAN": 0.72, "HSE06": 0.56, "DD-PBE0": 0.57, "HISS": 0.43, "HSE06, relaxed": 0.57}, "barrier_eV": {"r²SCAN": 0.9, "HSE06": 0.81, "DD-PBE0": 0.82, "HISS": 0.75, "HSE06, relaxed": 0.83}, "barrier's_range_across_methods": {"eV": 0.14, "percent_of_their_mean": 17}, "zero-point_change_eV": 0.02, "rates": {"100 °C": {"prefactor_THz": 0.36, "log10_of_the_rate_per_second": {"r²SCAN": -0.5, "HSE06": 0.6, "DD-PBE0": 0.5, "HISS": 1.4, "HSE06, relaxed": 0.4}, "range_in_decades": 1.9}, "250 °C": {"prefactor_THz": 0.4, "log10_of_the_rate_per_second": {"r²SCAN": 3.0, "HSE06": 3.8, "DD-PBE0": 3.7, "HISS": 4.3, "HSE06, relaxed": 3.6}, "range_in_decades": 1.4}, "400 °C": {"prefactor_THz": 0.42, "log10_of_the_rate_per_second": {"r²SCAN": 4.9, "HSE06": 5.6, "DD-PBE0": 5.5, "HISS": 6.0, "HSE06, relaxed": 5.4}, "range_in_decades": 1.1}}}], "barriers_of_the_other_hops_that_were_found,_in_r²SCAN_at_the_lower_cutoff_eV": [1.81], "notes": ["While its hops were searched, it settled 1.07 eV under the first search's lowest form, in r²SCAN, and they start from there.", "r²SCAN's search also met a minimum 0.72 eV under the start, with the defect 1.9 Å away and 33 of the atoms moved by over 0.5 Å. That may be a gain of the film's own.", "In r²SCAN, another charge's lowest form lies under the top of every hop that was found, so it may sooner change its charge. Doing so in place may take more."]}, {"charge": "0", "start": {"it_is": "a peroxide ion", "bonds": ["O–O at 1.496 Å"], "its_anions": [{"atom": "O", "its_metals_(and_how_many_O_each_has)": "In at 2.12 Å (5 O), In at 2.20 Å (6 O)", "Bader_charge_e": -0.71}, {"atom": "O", "its_metals_(and_how_many_O_each_has)": "In at 2.17 Å (5 O), In at 2.21 Å (6 O)", "Bader_charge_e": -0.7}]}, "other_charges'_lowest_forms,_with_electrons_at_the_conduction_edge": {"−1": {"away_Å": 5.4, "over_this_start,_with_that_move_but_no_barrier_eV": {"r²SCAN": -0.76, "HSE06": -0.25, "DD-PBE0": -0.57, "HISS": -0.31, "HSE06, relaxed": -0.33}}, "−2": {"away_Å": 5.4, "over_this_start,_with_that_move_but_no_barrier_eV": {"r²SCAN": -1.53, "HSE06": -1.33, "DD-PBE0": -1.92, "HISS": -1.82, "HSE06, relaxed": -1.42}}}, "search": "36 relaxations at neighbouring places, 17 NEBs and 15 saddles, some of which may be the same", "hops": [{"hop": "the O–O bond passes to another pair of O", "saddles_on_the_way": 1, "film's_change": {"furthest_move": "O by 1.26 Å", "move_over_0.5_Å": "2 O", "bonds_broken": "1 In–O", "bonds_made": "2 In–O"}, "saddle": {"its_unstable_mode_moves_most": "O", "bonds": ["O–O at 1.931 Å", "O–O at 2.050 Å"], "its_anions": [{"atom": "O", "its_metals_(and_how_many_O_each_has)": "In at 2.16 Å (6 O), In at 2.27 Å (6 O), In at 2.54 Å (6 O), In at 2.64 Å (6 O)", "Bader_charge_e": -0.75}, {"atom": "O", "its_metals_(and_how_many_O_each_has)": "In at 2.15 Å (6 O), In at 2.29 Å (6 O), In at 2.31 Å (6 O), In at 2.41 Å (6 O)", "Bader_charge_e": -1.01}, {"atom": "O", "its_metals_(and_how_many_O_each_has)": "In at 2.14 Å (6 O), In at 2.21 Å (6 O), In at 2.22 Å (6 O)", "Bader_charge_e": -1.04}], "moving_O's_metals": "In at 2.16 Å (6 O), In at 2.27 Å (6 O), In at 2.54 Å (6 O), In at 2.64 Å (6 O)", "atoms_within_3.5_Å_of_the_moving_O_xyz": "O 0.00 0.00 0.00; O -1.45 1.06 0.72; O 1.88 -0.33 -0.76; In 0.13 1.97 -0.86; In 0.19 -1.10 -1.98; In -2.31 -0.90 0.54; In 2.31 0.52 1.16; O 1.09 2.36 1.01; O -0.50 0.90 -2.60; O -1.15 -1.45 2.27; O 1.49 -2.12 1.68; O 0.88 -2.92 -0.94; In -0.33 1.96 2.51; O 1.31 0.48 3.02; In -0.16 -3.29 0.98; O -1.89 -2.89 -0.16; O -3.27 -0.29 -1.18", "imaginary_wavenumber_cm⁻¹": 268}, "end": {"it_is": "a peroxide ion", "bonds": ["O–O at 1.528 Å"], "its_anions": [{"atom": "O", "its_metals_(and_how_many_O_each_has)": "In at 2.23 Å (6 O), In at 2.27 Å (6 O), In at 2.35 Å (6 O)", "Bader_charge_e": -0.75}, {"atom": "O", "its_metals_(and_how_many_O_each_has)": "In at 2.15 Å (5 O), In at 2.28 Å (6 O), In at 2.54 Å (6 O)", "Bader_charge_e": -0.74}]}, "end_over_the_start_eV": {"r²SCAN": 0.5, "HSE06": 0.54, "DD-PBE0": 0.54, "HISS": 0.55, "HSE06, relaxed": 0.55}, "barrier_eV": {"r²SCAN": 0.89, "HSE06": 1.34, "DD-PBE0": 1.35, "HISS": 1.69, "HSE06, relaxed": 1.35}, "barrier's_range_across_methods": {"eV": 0.8, "percent_of_their_mean": 60}, "zero-point_change_eV": -0.04, "rates": {"100 °C": {"prefactor_THz": 15.0, "log10_of_the_rate_per_second": {"r²SCAN": 1.1, "HSE06": -5.0, "DD-PBE0": -5.0, "HISS": -9.6, "HSE06, relaxed": -5.1}, "range_in_decades": 10.8}, "250 °C": {"prefactor_THz": 12.0, "log10_of_the_rate_per_second": {"r²SCAN": 4.5, "HSE06": 0.1, "DD-PBE0": 0.1, "HISS": -3.2, "HSE06, relaxed": 0.0}, "range_in_decades": 7.7}, "400 °C": {"prefactor_THz": 11.0, "log10_of_the_rate_per_second": {"r²SCAN": 6.4, "HSE06": 3.0, "DD-PBE0": 3.0, "HISS": 0.4, "HSE06, relaxed": 2.9}, "range_in_decades": 6.0}}}], "barriers_of_the_other_hops_that_were_found,_in_r²SCAN_at_the_lower_cutoff_eV": [1.43, 1.48, 1.5, 1.6, 1.89, 2.22, 2.31], "notes": ["In r²SCAN, HSE06, DD-PBE0, HISS and relaxed HSE06, another charge's lowest form lies under the top of every hop that was found, so it may sooner change its charge in a film that has free electrons. Doing so in place may take more."]}], "note_on_the_runs": "A run of rough relaxations has up to four, with the time of all and the steps of the longest.", "run_times": ["rough r²SCAN relaxations of a search, in our DFT code, 27 runs (181 atoms): 307 to 2,150 s each on 4 vCPUs (AMD EPYC, Intel Xeon).", "rough r²SCAN bands, with their saddles and descents, in our DFT code, 51 runs (181 atoms): 238 to 10,473 s each on 4 vCPUs (AMD EPYC, Intel Xeon).", "r²SCAN saddle search and single point, in our DFT code, 3 runs (181 atoms): 540 to 999 s each on 8 vCPUs (AMD EPYC, Intel Xeon).", "single points in HSE06, DD-PBE0, HISS, with the search for lower states, in our DFT code, 2 runs (181 atoms): 60 to 79 s each on one H100.", "r²SCAN relaxation and single point, in our DFT code, 3 runs (181 atoms): 279 to 783 s each on 8 vCPUs (AMD EPYC, Intel Xeon).", "single points in HSE06, DD-PBE0, HISS, with the search for lower states, in our DFT code, 4 runs (181 atoms): 893 to 1,954 s each on 16 vCPUs (AMD EPYC, Intel Xeon).", "HSE06 relaxation and single point, in our DFT code, 3 runs (181 atoms): 587 to 1,853 s each on 16 vCPUs (AMD EPYC).", "the whole cell's rough r²SCAN force constants, by finite differences, in our DFT code, 5 runs (181 atoms): 17,181 to 18,513 s each on 4 vCPUs (AMD EPYC).", "HSE06 saddle search and single point, in our DFT code (181 atoms): 42 s on one H100.", "HSE06 saddle search and single point, in our DFT code (181 atoms): 1,791 s on 16 vCPUs (Intel Xeon)."]}